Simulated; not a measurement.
{"material": "P6₃/mmc La(0001) on P4₁2₁2 TeO₂(101)", "family": "metals on semiconductors and insulators", "design": {"substrate": "TeO2", "film": "La", "fit": 1}, "method": "Our DFT code. r²SCAN+rVV10 with PAW at 480 eV and a dipole correction, on two stoichiometric slabs that meet at one interface, in vacuum. A metal's slab is about 12 Å thick, and another's about 18 to 22 Å, or less in the densest crystals. The learned potential PET-MAD, with D3, thins the strained film, relaxes each slab's far face, and searches the placings of a few stored endings. It moves a magnetic metal, and some other magnets, only as a whole, and those thin as a usual metal does. For up to three pairs of endings, DFT then relaxes up to 6 Å on each side of the interface, with the rest of the film rigid, and the same atoms of each slab alone. The values are those of the pair with the highest work of separation less the cost of its two cuts, which is the potential's less what the bare slabs gain in DFT. Band edges are the unstrained bulk crystals' in HSE06, plus spin–orbit shifts from r²SCAN in VASP where an element is as heavy as Cu (in a magnet, only with Se, Br, Te or I). They are lined up by the atoms' potentials in each slab's middle, and followed to the interface along any field there. Where a metal's carriers enter r²SCAN's own bands, they are read just behind the relaxed atoms. The crystals were relaxed once beforehand in VASP's r²SCAN+rVV10, and PET-MAD ranked their faces.", "check_against_measurements": {"summary": "The barriers were compared with published measurements on 249 pairs, whatever face was measured and with a pair's two barriers related by its measured gap, and were 0.45 eV off for electrons and 0.53 for holes (root mean square), with the largest misses on wide gaps. Their differences between two substrates under one metal beat predicting none, though for electrons only narrowly without the gaps of over 5 eV, but those between two metals on one substrate didn't: they were 0.44 eV off against 0.38, though 70% of those measured at 0.2 eV or more had the right sign. The works were compared with those of 62 pairs, mostly from liquid drops on ceramics or glass and then raised by 28% (the median by which the solid metals' calculated surface energies exceed their liquids' measured surface tensions), and were 0.76 J/m² too high on average, most of all on nitrides, SiC and diamond, and their differences were worse than predicting none (1.04 against 0.54 J/m²). The dipole is unchecked. Where two metals' barriers were calculated to differ by 0.65 eV or more, the measured difference was typically a third of that, so a ranking of metals is the calculation's, and may not hold in real contacts. The 25 electron barriers that were calculated at 0.6 eV or less, with 1.5 eV or more for holes, were 0.5 eV too low on average. About a fifth of the library was added after this comparison: most of its magnets, ordered alloys and semimetals, every crystal of over 24 atoms, and those with Pr, Nd or a noble gas. Eleven electron barriers with those metals, seven of them Cr's, were then 0.77 eV off, or 0.43 without Cr on BN, which was 2.2 eV too low. Three more were stopped unfinished.", "properties": {"electron barrier": {"bar": "missed, with an error in a change of substrate of 0.63 eV, against a bar of 0.40 and 1.31 for predicting no change", "least_change_taken_as_resolved": "0.65 eV"}, "hole barrier": {"bar": "missed, with an error in a change of substrate of 0.80 eV, against a bar of 0.40 and 1.71 for predicting no change", "least_change_taken_as_resolved": "0.8 eV"}}, "failed": {"a barrier's change between two metals on one substrate": "an error of 0.44 eV, against a bar of 0.40 and 0.38 for predicting no change", "work of separation": "an error in a change of 1.04 J/m², against a bar of 0.45 and 0.54 for predicting no change"}}, "known_limit": "Against measurements of liquid metals on crystals with a gap, this method's works of separation did worse than predicting no change. They are those of ideal, clean faces, and can be many times the measured ones, above all on diamond, SiC and nitrides.", "no_result": "In the learned potential PET-MAD the two crystals' atoms mix at once, so the search found no abrupt interface.", "run_times": ["r²SCAN+rVV10 potentials and edges of a bulk crystal in our DFT code (12 atoms): 5 s on 16 vCPUs (AMD EPYC).", "HSE06 band edges of a bulk crystal in our DFT code (12 atoms): 10 s on 16 vCPUs (AMD EPYC)."]}